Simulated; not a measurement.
{"material": "P6₃mc Ru₇B₃(0001) on P-3m1 Ge₂Sb₂Te₅(0001)", "family": "metals on semiconductors and insulators", "design": {"substrate": "Ge2Sb2Te5", "film": "Ru7B3", "fit": 1}, "method": "One abrupt interface between two stoichiometric slabs in vacuum, at 0 K, with the film strained to the substrate. Indices are on the axes of each space group's standard setting. Each crystal was relaxed beforehand in r²SCAN+rVV10 in VASP. The learned potential PET-MAD ranked its faces and endings, and with D3 chose the arrangement, and but for magnetic metals and some other magnets set the film's thinning and inner displacements and each slab's far face, which DFT holds as they are. r²SCAN+rVV10 in our DFT code (PAW, 480 eV, dipole correction) relaxed up to 6 Å on each side of the interface, and the same atoms of each slab alone, for up to three pairs of endings. The values are those of the pair with the highest work of separation less the cost of its two cuts, which is the potential's less what the bare slabs gain in DFT. Band edges are those of the unstrained bulk crystals in HSE06, plus any spin–orbit shift from r²SCAN in VASP, lined up by the atoms' potentials in each slab's middle, and followed to the interface along any field there.", "check_against_measurements": {"summary": "The barriers were compared with published measurements on 249 pairs, whatever face was measured and with a pair's two barriers related by its measured gap, and were 0.45 eV off for electrons and 0.53 for holes (root mean square), with the largest misses on wide gaps. Their differences between two substrates under one metal beat predicting none, though for electrons only narrowly without the gaps of over 5 eV, but those between two metals on one substrate didn't: they were 0.44 eV off against 0.38, though 70% of those measured at 0.2 eV or more had the right sign. The works were compared with those of 62 pairs, mostly from liquid drops on ceramics or glass and then raised by 28% (the median by which the solid metals' calculated surface energies exceed their liquids' measured surface tensions), and were 0.76 J/m² too high on average, most of all on nitrides, SiC and diamond, and their differences were worse than predicting none (1.04 against 0.54 J/m²). The dipole is unchecked. Where two metals' barriers were calculated to differ by 0.65 eV or more, the measured difference was typically a third of that, so a ranking of metals is the calculation's, and may not hold in real contacts. The 25 electron barriers that were calculated at 0.6 eV or less, with 1.5 eV or more for holes, were 0.5 eV too low on average. About a fifth of the library was added after this comparison: most of its magnets, ordered alloys and semimetals, every crystal of over 24 atoms, and those with Pr, Nd or a noble gas. Eleven electron barriers with those metals, seven of them Cr's, were then 0.77 eV off, or 0.43 without Cr on BN, which was 2.2 eV too low. Three more were stopped unfinished.", "properties": {"electron barrier": {"bar": "missed, with an error in a change of substrate of 0.63 eV, against a bar of 0.40 and 1.31 for predicting no change", "least_change_taken_as_resolved": "0.65 eV"}, "hole barrier": {"bar": "missed, with an error in a change of substrate of 0.80 eV, against a bar of 0.40 and 1.71 for predicting no change", "least_change_taken_as_resolved": "0.8 eV"}}, "failed": {"a barrier's change between two metals on one substrate": "an error of 0.44 eV, against a bar of 0.40 and 0.38 for predicting no change", "work of separation": "an error in a change of 1.04 J/m², against a bar of 0.45 and 0.54 for predicting no change"}}, "known_limit": "Against measurements of liquid metals on crystals with a gap, this method's works of separation did worse than predicting no change. They are those of ideal, clean faces, and can be many times the measured ones, above all on diamond, SiC and nitrides.", "warnings": ["Spin–orbit coupling may close or invert Ge₂Sb₂Te₅'s gap, which these edges don't allow for, so they may be out by a few tenths of an eV.", "Ge₂Sb₂Te₅ is a small ordered cell, which stands for a crystal whose mixed atoms are usually disordered. Its gap and band edges may differ from a random one's by a few tenths of an eV.", "Nothing tests how far the two crystals would react in time, or whether this interface could be grown. Other faces, endings or oxygen contents can give very different values."], "caution": "Some of these results are doubtful; see the notes after them.", "substrate": {"formula": "Ge2Sb2Te5", "space_group": "P-3m1", "lattice_lengths_A": [4.243, 4.243, 17.33], "face": "(0001)", "cells_in_the_ending": 1, "outer_planes_before_relaxing": "Te, Sb at 1.7 Å", "on_the_relaxed_bare_face": "each element's outermost atom lies at a depth of 0.0 Å for Te, 1.7 Å for Sb and 5.4 Å for Ge", "hse06_gap_eV": 0.33, "r2scan_rvv10_gap_without_spin_orbit_coupling_eV": 0.37, "spin_orbit_coupling_included": true, "bare_ionisation_energy_eV": 4.66, "bare_electron_affinity_eV": 4.33}, "film": {"formula": "Ru7B3", "space_group": "P6_3mc", "lattice_lengths_A": [7.454, 7.454, 4.7], "face": "(0001)", "cells_in_the_ending": 1, "outer_planes_before_relaxing": "Ru₄, Ru₃ at 0.8 Å, B₃ at 1.2 Å, Ru₄ at 2.4 Å", "on_the_relaxed_bare_face": "each element's outermost atom lies at a depth of 0.0 Å for Ru and 1.1 Å for B", "note": "The lattice lengths are the unstrained crystal's, and the bare levels the strained film's.", "bare_work_function_eV": 4.71}, "fit": "1 cell of Ru₇B₃(0001) on 3 of Ge₂Sb₂Te₅(0001), with [2-1-10] along [1-100], in 46.8 Å² and 104 atoms; the film is strained by −1.4% and −1.4% in the plane and +1.4% along its normal", "values": {"electron_barrier_eV": 0.15, "hole_barrier_eV": 0.19, "work_of_separation_J_per_m2": 2.63, "shortest_distance_across_A": 2.62, "interface_dipole_eV": 0.24}, "standard_errors": {}, "definitions": {"electron_barrier_eV": "The substrate's conduction edge less the Fermi level.", "hole_barrier_eV": "The Fermi level less the substrate's valence edge.", "work_of_separation_J_per_m2": "The energy to part the interface into two relaxed slabs, with the film still strained.", "shortest_distance_across_A": "The shortest distance between an atom of the substrate and one of the film.", "interface_dipole_eV": "How far joining raises the film's levels against the substrate's, from where a common vacuum level puts them."}, "search": ["the learned potential PET-MAD, with D3's dispersion, relaxed 32 placings of 2 pairs of endings, and has a work of separation of 2.93 J/m² for this one", "Ge₂Sb₂Te₅ ends, before relaxing and in one cell of its face, in Te, Sb at 1.7 Å", "Ru₇B₃ ends, before relaxing and in one cell of its face, in Ru₄, Ru₃ at 0.8 Å, B₃ at 1.2 Å, Ru₄ at 2.4 Å"], "other_endings": ["in the same DFT with Ru₇B₃ ending in Ru₃, B₃ at 0.4 Å, Ru₄ at 1.5 Å, Ru₃ at 2.3 Å, which ranks 0.93 J/m² behind: electron barrier 0.33 eV, hole barrier 0.00 eV, dipole +0.38 eV and work of separation 1.92 J/m², with a bare work function of 5.04 eV for Ru₇B₃ and Ru–Te nearest across (its joined cell's furthest atom, of Te, moved 2.44 Å; less sure, for charge in r²SCAN's own bands and a rearranged joined cell)"], "bonding": "shortest distance across 2.62 Å (Ru–Te, the film's atom first); contacts within 1.17 times their covalent radii and 0.7 Å of both atoms' shortest: Ru–Te 25.7 per nm² at 2.62–2.85 Å, Ru–Sb 6.4 per nm² at 2.65 Å", "structure": {"cell_A": [[0.0, 7.35, 0.0], [-6.365, -3.675, 0.0], [0.0, 0.0, 57.6]], "symbols": "Te Sb Te Ge Te Ge Te Sb Te Te Sb Te Ge Te Ge Te Sb Te Te Sb Te Ge Te Ge Te Sb Te Te Sb Te Ge Te Ge Te Sb Te Te Sb Te Ge Te Ge Te Sb Te Te Sb Te Ge Te Ge Te Sb Te B B B Ru Ru Ru Ru Ru Ru Ru B B B Ru Ru Ru Ru Ru Ru Ru B B B Ru Ru Ru Ru Ru Ru Ru B B B Ru Ru Ru Ru Ru Ru Ru B B B Ru Ru Ru Ru Ru Ru Ru", "substrate_atoms": 54, "positions_from_the_learned_potential_A": [[-2.12, 1.23, 6.83], [-4.24, 0.0, 8.54], [-4.24, 2.45, 10.55], [-2.12, 1.22, 12.21], [-4.24, -0.0, 13.93], [-4.24, 2.45, 15.65], [-2.12, 1.22, 17.31], [-4.24, -0.0, 19.34], [-4.24, 2.45, 21.04], [-2.12, 1.22, 24.15], [-4.24, -0.0, 25.86], [-4.24, 2.45, 27.89], [-2.12, 1.22, 29.54], [-4.24, -0.0, 31.26], [-4.24, 2.45, 32.98], [-2.12, 1.25, 34.68], [-4.25, -0.01, 36.42], [-5.27, 1.82, 38.77], [-4.24, -2.45, 6.83], [-6.36, -3.67, 8.54], [-6.36, -1.22, 10.55], [-4.24, -2.45, 12.21], [0.0, 0.0, 13.93], [0.0, 2.45, 15.65], [-4.24, -2.45, 17.31], [0.0, 0.0, 19.34], [0.0, 2.45, 21.04], [-4.24, -2.45, 24.15], [0.0, 0.0, 25.86], [0.0, 2.45, 27.89], [-4.24, -2.45, 29.54], [0.0, 0.0, 31.26], [0.0, 2.45, 32.98], [-4.23, 4.89, 34.67], [-6.36, 3.67, 36.42], [-5.33, -1.8, 38.76], [-6.36, 1.23, 6.83], [-2.12, 3.68, 8.54], [-2.12, -1.22, 10.55], [-6.36, 1.22, 12.21], [-2.12, 3.67, 13.93], [-2.12, 6.12, 15.65], [-6.36, 1.22, 17.31], [-2.12, 3.67, 19.34], [-2.12, 6.12, 21.04], [-6.36, 1.22, 24.15], [-2.12, 3.67, 25.86], [-2.12, 6.12, 27.89], [-6.36, 1.22, 29.54], [-2.12, 3.67, 31.26], [-2.12, 6.12, 32.98], [-0.02, 4.89, 34.68], [-2.13, 3.66, 38.04], [-2.16, -0.04, 38.77], [-1.18, 2.01, 50.77], [-4.03, 3.66, 50.77], [-1.18, 5.3, 50.76], [-5.58, -2.32, 50.51], [-5.58, 2.29, 50.5], [-1.6, -0.02, 50.51], [-4.25, -0.02, 49.8], [-2.96, 5.08, 49.84], [-0.49, 3.66, 49.85], [-2.96, 2.23, 49.84], [-5.16, -1.58, 48.63], [-5.16, 1.55, 48.63], [-2.45, -0.02, 48.63], [-0.81, 1.36, 48.3], [-4.8, 3.66, 48.3], [-0.81, 5.96, 48.3], [-2.14, 3.66, 47.51], [-3.46, 1.37, 47.39], [-3.46, -1.4, 47.38], [-5.86, -0.02, 47.38], [-1.23, 2.09, 46.33], [-3.95, 3.66, 46.33], [-1.23, 5.23, 46.33], [-5.6, -2.35, 45.87], [-5.61, 2.31, 45.87], [-1.57, -0.01, 45.87], [-4.26, -0.01, 45.1], [-2.92, 5.01, 45.03], [-0.57, 3.66, 45.02], [-2.92, 2.31, 45.03], [-5.16, -1.59, 43.94], [-5.17, 1.56, 43.94], [-2.44, -0.02, 43.94], [-0.8, 1.34, 43.49], [-4.8, 3.66, 43.49], [-0.8, 5.97, 43.49], [-2.13, 3.66, 42.66], [-3.45, 1.37, 42.65], [-3.45, -1.41, 42.65], [-5.86, -0.02, 42.66], [-1.22, 2.09, 41.49], [-3.95, 3.66, 41.49], [-1.23, 5.24, 41.49], [-5.58, -2.31, 41.29], [-5.58, 2.28, 41.3], [-1.61, -0.01, 41.29], [-4.26, -0.01, 40.47], [-2.93, 5.05, 40.16], [-0.54, 3.66, 40.17], [-2.94, 2.29, 40.18]], "relaxed_positions_A": [[-2.12, 1.23, 6.83], [-4.24, 0.0, 8.54], [-4.24, 2.45, 10.55], [-2.12, 1.22, 12.21], [-4.24, 0.0, 13.93], [-4.24, 2.45, 15.65], [-2.12, 1.22, 17.31], [-4.24, 0.0, 19.34], [-4.24, 2.45, 21.04], [-2.12, 1.22, 24.15], [-4.24, 0.0, 25.86], [-4.24, 2.45, 27.89], [-2.12, 1.22, 29.54], [-4.24, 0.0, 31.26], [-4.24, 2.45, 32.98], [-2.13, 1.25, 34.63], [-4.25, -0.0, 36.42], [-5.28, 1.82, 38.7], [-4.24, -2.45, 6.83], [-6.36, -3.67, 8.54], [-6.36, -1.22, 10.55], [-4.24, -2.45, 12.21], [0.0, 0.0, 13.93], [0.0, 2.45, 15.65], [-4.24, -2.45, 17.31], [0.0, 0.0, 19.34], [0.0, 2.45, 21.04], [-4.24, -2.45, 24.15], [0.0, 0.0, 25.86], [0.0, 2.45, 27.89], [-4.24, -2.45, 29.54], [0.0, 0.0, 31.26], [0.0, 2.45, 32.98], [-4.22, 4.89, 34.63], [-6.37, 3.67, 36.47], [-5.33, -1.81, 38.7], [-6.36, 1.23, 6.83], [-2.12, 3.68, 8.54], [-2.12, -1.22, 10.55], [-6.36, 1.22, 12.21], [-2.12, 3.67, 13.93], [-2.12, 6.12, 15.65], [-6.36, 1.22, 17.31], [-2.12, 3.67, 19.34], [-2.12, 6.12, 21.04], [-6.36, 1.22, 24.15], [-2.12, 3.67, 25.86], [-2.12, 6.12, 27.89], [-6.36, 1.22, 29.54], [-2.12, 3.67, 31.26], [-2.12, 6.12, 32.98], [-0.03, 4.88, 34.63], [-2.13, 3.66, 38.03], [-2.15, -0.04, 38.7], [-1.18, 2.02, 50.76], [-4.03, 3.66, 50.76], [-1.18, 5.31, 50.76], [-5.58, -2.32, 50.5], [-5.58, 2.29, 50.5], [-1.59, -0.01, 50.5], [-4.25, -0.01, 49.79], [-2.95, 5.09, 49.84], [-0.48, 3.66, 49.84], [-2.95, 2.24, 49.84], [-5.16, -1.58, 48.62], [-5.16, 1.55, 48.62], [-2.45, -0.01, 48.62], [-0.8, 1.36, 48.3], [-4.79, 3.66, 48.29], [-0.8, 5.97, 48.29], [-2.13, 3.66, 47.51], [-3.46, 1.37, 47.38], [-3.46, -1.4, 47.38], [-5.85, -0.01, 47.38], [-1.23, 2.09, 46.32], [-3.95, 3.67, 46.32], [-1.22, 5.24, 46.32], [-5.6, -2.34, 45.86], [-5.6, 2.32, 45.86], [-1.56, -0.0, 45.86], [-4.26, -0.02, 45.09], [-2.91, 5.01, 45.01], [-0.57, 3.66, 45.01], [-2.91, 2.31, 45.01], [-5.17, -1.59, 43.94], [-5.16, 1.57, 43.95], [-2.43, -0.01, 43.94], [-0.8, 1.35, 43.49], [-4.8, 3.66, 43.49], [-0.8, 5.97, 43.49], [-2.13, 3.66, 42.66], [-3.47, 1.35, 42.65], [-3.47, -1.37, 42.65], [-5.83, -0.01, 42.65], [-1.24, 2.12, 41.49], [-3.92, 3.67, 41.49], [-1.24, 5.21, 41.48], [-5.6, -2.34, 41.26], [-5.6, 2.32, 41.26], [-1.56, -0.01, 41.26], [-4.25, -0.01, 40.48], [-2.92, 5.07, 40.13], [-0.53, 3.65, 40.14], [-2.95, 2.28, 40.14]], "largest_force_eV_per_A": 0.053}, "notes_on_the_results": {"warnings": ["The joined cell has rearranged, moving an atom of Sb in Ge₂Sb₂Te₅ by 1.4 Å, and another search could end elsewhere."]}, "run_times": ["structure search with the learned potential PET-MAD and D3 (104 atoms): 253 s on 16 vCPUs (AMD EPYC).", "r²SCAN+rVV10 potentials and edges of a bulk crystal in our DFT code (9 atoms): 9 s on 16 vCPUs (AMD EPYC).", "HSE06 band edges of a bulk crystal in our DFT code (9 atoms): 17 s on 16 vCPUs (AMD EPYC).", "r²SCAN+rVV10 relaxation of a slab in our DFT code, 5 runs (50 to 104 atoms): 51 to 524 s each on 16 vCPUs (AMD EPYC).", "r²SCAN+rVV10 single point of a slab in our DFT code, 2 runs (104 atoms): 271 to 301 s each on 60 vCPUs (Intel Xeon).", "r²SCAN+rVV10 single point of a slab in our DFT code, 3 runs (50 to 54 atoms): 47 to 105 s each on 16 vCPUs (AMD EPYC)."]}